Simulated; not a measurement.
{"formula": "Hg2SeAt", "space_group": "C2", "property": "Bader charges", "method": {"name": "r²SCAN+rVV10, with Bader's analysis of the density", "program": "our DFT code", "known_error": "In our tests on over 100 crystals, our DFT code's and VASP's mean charges of an element differed by 0.01 e in the median, and by about 0.3 e at most, in perchlorates, where our DFT code's match a calculation with all the electrons."}, "notes": ["Sites are numbered by element in the order of the structure's list, and are given only where an element's atoms differ by 0.05 e or more.", "A Bader charge is not an oxidation state: in a salt it's usually smaller, and in an alloy it also counts how the atoms share the space.", "Our own script averages the atoms' charges, and gives any maximum of the density on a bond between two like atoms of a non-metal or metalloid to those atoms.", "The values leave out spin–orbit coupling.", "The remaining notes are on the crystal's structure and ground state.", "Nearly all the compounds of At from which the hull is built are copies of like elements' compounds, so a missing competing phase is likelier than usual.", "Spin–orbit coupling, left out unless a result names it, is strong in At. In our r²SCAN tests it raised four astatides' formation energies by 0.2 eV per At atom, lowered KAtF₄'s by as much, and narrowed the astatides' gaps by up to 0.9 eV.", "The ground state's two gaps alone don't show whether spin–orbit coupling has inverted the bands.", "The gap in r²SCAN+rVV10 is typically 20 to 30% too narrow, by our tests.", "With spin–orbit coupling a gap in r²SCAN+rVV10 is usually too narrow, unless the bands are inverted, so it needn't be nearer the real one than the gap without."], "caution": "The crystal's structure or ground state is in some doubt; see the notes after the results.", "values": {"mean_charges_e": {"Hg": 0.32, "Se": -0.36, "At": -0.28}, "charges_of_unlike_sites_e": {"Hg1": 0.36, "Hg2": 0.4, "Hg3": 0.27}, "mean_basin_volumes_Å3": {"Hg": 28.1, "Se": 29.8, "At": 48.0}}, "structure": {"cell": {"a": 11.252, "b": 8.537, "c": 7.104, "beta": 127.12}, "sites": [["Hg", "2a", 0, 0, 0], ["Hg", "2b", 0, 0.1937, 0.5], ["Hg", "4c", 0.1272, 0.5415, 0.033], ["Se", "4c", 0.1641, 0.1972, 0.94], ["At", "4c", 0.1764, 0.836, 0.4461]], "relaxed_in": "r²SCAN+rVV10", "starting_structure": "a guess, made by putting other elements into another crystal's structure, with its cell estimated from like compounds, by learned potentials and a fit to DFT's volumes"}, "ground_state": {"method": "r²SCAN+rVV10", "program": "our DFT code", "energy_above_hull_meV_per_atom": 30, "magnetic_order": "none"}, "notes_on_the_results": {"notes": ["The remaining notes are on the crystal's structure and ground state.", "The crystal's relaxation moved far from the starting structure."]}, "run_times": {"this_property": ["Our DFT code, r²SCAN+rVV10 single point with Bader charges (8 atoms, 150 k-points): 97 s on 4 vCPUs (Intel Xeon)."]}}